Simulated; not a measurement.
{"property": "cleavage with guests", "host": "Ru", "host_structure": "hcp", "plane": "(0 0 0 1)", "guest": "Te on Ru sites", "coverage": "3.95 per nm², which is 1 in 4 of the plane's own cells", "series": ["The cleavage of hcp Ru on (0 0 0 1), with guests on Ru sites, 1 in 4 cells", "The cleavage of hcp Ru on (0 0 0 1), with Te on Ru sites"], "definition": "The guests lie in an ordered sheet at the cut. The work of separation is the energy to part the crystal at a cut, per unit area, and so is the sum of the two new faces' energies. The rigid one moves the two sides apart with no atom relaxed, and the traction is its slope with the opening. The relaxed work's change for each guest is the guest's energy on the new face less that in the crystal, which is the segregation energy in Rice and Wang's theory of embrittlement. A negative one weakens the crystal. The number of guests is fixed, as in a fast fracture, and every cell is neutral. The relaxed work takes them from their lowest form in the crystal to their lowest on a face, and the rigid one parts the crystal as it has relaxed around them. The rigid values are those of one cut. The cut one layer further along, or one that leaves the guests on the other half, can be weaker. Other defects of the same atoms in the crystal, such as an interstitial guest beside a vacancy, weren't searched, and may be lower. The z axis is the plane's normal, so a slab's upper face is (0 0 0 1).", "method": "r²SCAN in VASP 6.6.1 (a patched build), on 32 sites that are 17.0 Å thick, in a cell of 5.41 × 5.41 Å at 60°, with about 12.5 Å of vacuum once they're apart. The learned potential PET-MAD ranked the plane's cuts, of which r²SCAN's lowest was taken, and searched the clean faces for a reconstruction in this cell. It then relaxed the guest from the faces' outermost Ru sites, and from each sort of Ru site in the crystal, in 23 relaxations. r²SCAN relaxed the lowest forms, and every value and structure here is DFT's. In the crystal the plane's lattice and the cell's lean were held, and its height relaxed on the coarser mesh, so the traction at no opening isn't quite zero. The guest was given no moment of its own in its relaxations. In the guest's relaxations, the host's own atoms were given moments only on a face whose clean form has some. Proposed forms in which a layer peels off, or a whole dense plane of a clean face slides onto other sites, were left out, since in a metastable crystal they begin another phase. The slab's middle, with 8 of its atoms, was held as in the crystal. The rest was relaxed on 25 k-points, and the energy is on 75 k-points, with Methfessel–Paxton smearing of 0.16 eV and, where its faces differ, a dipole correction. A relaxation had that only if the slab has a gap and its two vacuum levels differ by over 1 eV. The closed cell has the same points in the plane, and its cut was opened by lengthening its third vector, with fewer points along that as it opens, which can move the curve's tail by up to 3% of the work. All values are from plane waves to 600 eV and the PAW datasets Ru_sv_GW and Te. Stresses were corrected for the basis's Pulay stress. Moments, parallel on each face, were tried on any d elements among the atoms that lose bonds. A magnetic state is given if it's over 4 meV lower, so where moments are just setting in, a traction can be too high by a few per cent of the peak. PBEsol, RPBE and r²SCAN+rVV10 repeated the key energies, and the traction at r²SCAN's peak, as single points on its structures, strained to their own lattices, but for r²SCAN+rVV10, which is on r²SCAN's. The other functionals had the starting moments of r²SCAN's magnetic states, and tried no others. Bader's charges are from critic2. Neighbours are listed out to 3.22 Å, or to 1.22 times the nearest one's distance if that is more, and gaps are those on the k-mesh. There is no spin–orbit coupling, zero-point motion or temperature.", "known_errors": "On the cases calculated so far, the main method missed its check against published measurements, most of them taken from abstracts or at second hand: against solutes' measured enthalpies of segregation to elements' surfaces, the sign was right in 63 of 69. The size was off by 85% (0.33 eV) at the median of 30, and typically 1.7 times the measured one, and the order was right in 87% of the pairs whose measurements differ by over 30%. In a few tests, a finer k-mesh, a thicker slab or single points in a second code, our DFT code, moved a guest's change in the relaxed work by about 0.01 eV, or under 1% of its cell's work. A harder search of 9 random cases moved none by over 0.01 eV. Those forms are included, but a face, or a guest on a site, may have a lower one too. The changes in the rigid work and the traction depend far more on the guest's form, and on how it lies to the cut: with N in AlN, two equally low forms give the first as 0.0 and −1.0 eV. ", "change_in_the_relaxed_work_eV_per_guest": {"r2SCAN": -2.98, "PBEsol": -2.78, "RPBE": -2.74, "r2SCAN+rVV10": -2.97}, "agreement_on_that_change": "The methods agree on the sign. They span 0.24 eV, or 8% of their mean size.", "change_in_the_relaxed_work_percent": {"r2SCAN": -32.9, "PBEsol": -29.0, "RPBE": -34.8, "r2SCAN+rVV10": -28.8}, "change_in_the_rigid_work_eV_per_guest": {"r2SCAN": -2.55, "PBEsol": -2.5, "RPBE": -2.34, "r2SCAN+rVV10": -2.61}, "change_in_the_peak_traction_percent": {"r2SCAN": -25.0, "PBEsol": -23.0, "RPBE": -25.4, "r2SCAN+rVV10": -23.9}, "agreement_on_the_traction's_change": "The methods agree on the sign. They span 2.4 percentage points, or 10% of their mean size.", "relaxed_work_of_separation_J_per_m2": {"with_guests": {"r2SCAN": 3.85, "PBEsol": 4.35, "RPBE": 3.17, "r2SCAN+rVV10": 4.65}, "clean": {"r2SCAN": 5.74, "PBEsol": 6.12, "RPBE": 4.87, "r2SCAN+rVV10": 6.53}}, "peak_traction_GPa": {"with_guests": {"r2SCAN": 29.7, "PBEsol": 32.4, "RPBE": 26.0, "r2SCAN+rVV10": 32.0}, "clean": {"r2SCAN": 39.6, "PBEsol": 42.1, "RPBE": 34.9, "r2SCAN+rVV10": 42.0}}, "cut": {"bonds_broken_in_the_cell": "12 Ru–Ru of 2.64 Å", "outermost_atoms": "4 Ru on both faces", "gap_between_its_atomic_planes_ang": 2.13}, "perfect_crystal_r2SCAN": {"space_group": "P6_3/mmc (194)", "conventional_cell_to_which_the_indices_refer": {"a_ang": 2.704, "c_ang": 4.26, "gamma": 120.0}, "atoms": [{"element": "Ru", "neighbours_ang": "6 Ru at 2.641, 6 Ru at 2.704", "bader_charge_e": 0.0}]}, "guest_in_the_crystal_r2SCAN": {"distance_from_the_cut's_middle_ang": 1.12, "neighbours_ang": "6 Ru at 2.704, 6 Ru at 2.742", "bader_charge_e": 0.33, "expansion_along_the_normal_on_the_coarser_mesh_ang": 0.11, "that_on_the_finer_mesh_estimated_from_its_remaining_stress_ang": 0.16, "starts_on_the_coarser_mesh": [{"start": "one of the search's", "ended": "as the one given"}], "structure": {"cell_ang": [[5.408, 0.0, 0.0], [2.704, 4.684, 0.0], [0.0, 0.0, 17.15]], "atoms_ang": ["Ru -1.352 -0.807 1.164", "Ru -1.352 0.781 3.240", "Ru -1.352 -0.778 5.380", "Ru -1.352 0.781 7.503", "Ru -1.352 -0.778 9.626", "Ru -1.352 0.781 11.766", "Ru -1.352 -0.807 13.842", "Ru 0.023 1.574 1.164", "Ru -0.012 3.130 3.262", "Ru -0.003 1.560 5.380", "Ru -0.003 3.124 7.503", "Ru -0.003 1.560 9.626", "Ru -0.012 3.130 11.744", "Ru 0.023 1.574 13.842", "Ru -0.021 3.135 16.078", "Ru 1.352 -0.781 1.113", "Ru 1.352 0.766 3.262", "Ru 1.352 -0.781 5.371", "Ru 1.352 0.778 7.503", "Ru 1.352 -0.781 9.635", "Ru 1.352 0.766 11.744", "Ru 1.352 -0.781 13.893", "Ru 1.352 0.756 16.078", "Ru 2.682 1.574 1.164", "Ru 2.717 3.130 3.262", "Ru 2.707 1.560 5.380", "Ru 2.707 3.124 7.503", "Ru 2.707 1.560 9.626", "Ru 2.717 3.130 11.744", "Ru 2.682 1.574 13.842", "Ru 2.725 3.135 16.078", "Te -1.352 0.781 16.078"]}}, "guest_on_a_face_r2SCAN": {"face": "upper", "height_over_the_host's_outermost_atom_ang": 1.06, "neighbours_ang": "3 Ru at 2.651, 3 Ru at 3.160", "bader_charge_e": -0.01, "work_function_eV": {"upper_face": 4.62, "lower_face": 4.98}, "starts_on_the_coarser_mesh": [{"start": "one of the search's", "ended": "as the one given"}, {"start": "one of the search's", "energy_eV": 0.18, "face": "upper", "height_over_the_host's_outermost_atom_ang": 0.87, "neighbours_ang": "2 Ru at 2.718, 2 Ru at 2.896, 2 Ru at 2.978, 1 Ru at 3.201"}], "structure": {"cell_ang": [[5.408, 0.0, 0.0], [2.704, 4.684, 0.0], [0.0, 0.0, 27.4]], "atoms_ang": ["Ru -1.346 -0.784 6.335", "Ru -1.352 0.781 8.385", "Ru -1.350 -0.782 10.512", "Ru -1.352 0.781 12.641", "Ru -1.352 -0.781 14.771", "Ru -1.352 0.780 16.890", "Ru -1.377 -0.748 18.991", "Ru 0.000 1.569 6.335", "Ru -0.001 3.125 8.375", "Ru 0.001 1.564 10.512", "Ru 0.000 3.123 12.641", "Ru 0.000 1.561 14.771", "Ru -0.012 3.117 16.899", "Ru -0.016 1.524 18.989", "Ru -0.146 2.875 21.091", "Ru 1.352 -0.781 6.341", "Ru 1.350 0.778 8.375", "Ru 1.352 -0.781 10.526", "Ru 1.352 0.781 12.641", "Ru 1.352 -0.781 14.771", "Ru 1.364 0.773 16.899", "Ru 1.349 -0.781 19.064", "Ru 1.607 0.787 21.088", "Ru 2.698 1.558 6.335", "Ru 2.707 3.122 8.376", "Ru 2.702 1.561 10.512", "Ru 2.704 3.123 12.641", "Ru 2.704 1.561 14.771", "Ru 2.704 3.136 16.901", "Ru 2.748 1.568 18.993", "Ru 2.560 3.359 21.093", "Te -1.374 0.774 22.150"]}}, "clean_slab_r2SCAN": {"work_function_eV": 4.99, "largest_move_from_the_crystal's_sites_ang": 0.09}, "rigid_opening_with_guests_r2SCAN": {"columns": ["opening_ang", "energy_J_per_m2", "traction_GPa"], "rows": ["0 | 0.0 | -0.02", "0.25 | 0.375 | 25.1", "0.45 | 0.932 | 29.6", "0.5 | 1.079 | 29.7", "0.65 | 1.517 | 28.7", "0.9 | 2.185 | 24.6", "1.4 | 3.169 | 15.1", "2.2 | 3.928 | 5.44", "apart | 4.302 | –"]}, "rigid_opening_clean_r2SCAN": {"columns": ["opening_ang", "energy_J_per_m2", "traction_GPa"], "rows": ["0 | 0.0 | 0.15", "0.25 | 0.514 | 33.9", "0.45 | 1.261 | 39.5", "0.5 | 1.456 | 39.6", "0.65 | 2.04 | 38.6", "0.9 | 2.95 | 34.0", "1.4 | 4.334 | 21.6", "2.2 | 5.421 | 7.57", "apart | 5.916 | –"]}, "run_times": ["r²SCAN relaxation of the crystal, in VASP (2 atoms): 491 s on 16 vCPUs (AMD EPYC).", "a search of cuts and their faces on the learned potential PET-MAD (8 atoms): 147 s on 16 vCPUs (AMD EPYC).", "r²SCAN relaxation of a slab, in VASP (8 atoms): 353 s on 16 vCPUs (AMD EPYC).", "r²SCAN trial of moments, in VASP (8 atoms): 485 s on 16 vCPUs (AMD EPYC).", "r²SCAN relaxation of a slab, from a shake, in VASP (8 atoms): 817 s on 16 vCPUs (AMD EPYC).", "a search of faces in a wider cell on the learned potential PET-MAD (32 atoms): 318 s on 16 vCPUs (AMD EPYC).", "r²SCAN relaxation of a slab, in VASP, 3 runs (32 atoms): 569 to 6,245 s each on 32 vCPUs (AMD EPYC, Intel Xeon).", "r²SCAN trial of moments, in VASP (32 atoms): 3,075 s on 32 vCPUs (AMD EPYC).", "r²SCAN relaxation of a slab, from a shake, in VASP (32 atoms): 7,187 s on 32 vCPUs (AMD EPYC).", "a search of a guest's sites on the learned potential PET-MAD (32 atoms): 102 s on 16 vCPUs (AMD EPYC).", "r²SCAN single point of the closed cell, in VASP, 3 runs (32 atoms): 388 to 982 s each on 32 vCPUs (AMD EPYC, Intel Xeon).", "r²SCAN single point of a slab, in VASP, 4 runs (32 atoms): 1,122 to 5,078 s each on 32 vCPUs (AMD EPYC, Intel Xeon).", "r²SCAN single point of a partly opened cut, in VASP, 14 runs (32 atoms): 675 to 1,452 s each on 32 vCPUs (AMD EPYC, Intel Xeon).", "PBEsol relaxation of the crystal, in VASP (2 atoms): 73 s on 16 vCPUs (AMD EPYC).", "PBEsol single point of the closed cell, in VASP, 2 runs (32 atoms): 603 to 674 s each on 32 vCPUs (AMD EPYC).", "PBEsol single point of a slab, in VASP, 4 runs (32 atoms): 513 to 2,067 s each on 32 vCPUs (AMD EPYC).", "PBEsol single point of a partly opened cut, in VASP, 2 runs (32 atoms): 554 to 635 s each on 32 vCPUs (AMD EPYC).", "RPBE relaxation of the crystal, in VASP (2 atoms): 80 s on 16 vCPUs (AMD EPYC).", "RPBE single point of the closed cell, in VASP, 2 runs (32 atoms): 591 to 668 s each on 32 vCPUs (AMD EPYC).", "RPBE single point of a slab, in VASP, 4 runs (32 atoms): 513 to 2,661 s each on 32 vCPUs (AMD EPYC, Intel Xeon).", "RPBE single point of a partly opened cut, in VASP, 2 runs (32 atoms): 788 to 831 s each on 32 vCPUs (AMD EPYC).", "r²SCAN+rVV10 single point of the closed cell, in VASP, 2 runs (32 atoms): 766 to 879 s each on 32 vCPUs (AMD EPYC).", "r²SCAN+rVV10 single point of a slab, in VASP, 4 runs (32 atoms): 769 to 6,248 s each on 32 vCPUs (AMD EPYC).", "r²SCAN+rVV10 single point of a partly opened cut, in VASP, 2 runs (32 atoms): 802 to 1,291 s each on 32 vCPUs (AMD EPYC, Intel Xeon).", "r²SCAN relaxation of the crystal with its guest, in VASP (32 atoms): 1,488 s on 32 vCPUs (AMD EPYC)."]}